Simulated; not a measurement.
{"series": "Ideal strengths of wurtzite ZnS", "what_changes": "the load", "about": "These values are gathered from the members' own records, and the series may have further members that aren't given here. A pair of members is compared in the methods that have both. The methods disagree on it if two put it in opposite orders, each by more than any stated margin, and it's otherwise too close to tell if one is within that margin. Signs are counted likewise. A percentage is null where the mean size is within the margin. Agreement between methods doesn't show that they're right.", "quantities": [{"quantity": "the peak stress, in GPa", "methods_and_checks": [{"for": ["tension along [0 0 0 1]", "tension along [1 0 -1 0]", "tension along [2 -1 -1 0]"], "about": "The ideal strength is the first peak of the true stress against the engineering strain, along a path that keeps the cell's periodicity and the symmetry that the load leaves. It is an upper bound for a crystal with no defects, and real ones usually fail far below it. Each functional followed its own path in VASP 6.6.1 (a patched build), but any value of HSE06's is an estimate from a single point. On the cases calculated so far, the main method missed its check against published measurements, most of them taken from abstracts or at second hand: the limit in tension should be at least the strength of the best whiskers, nanowires and sheets, and was 2.4 times that at the median of 31 axes. But it was over 10% below in 5, mostly fcc metals along [1 1 0], whose measurements are themselves doubtful. Over all, the order was right in 84% of the pairs whose measurements differ by over 30%."}, {"for": ["shear on (0 0 0 1) along [1 -1 0 0]", "shear on (0 0 0 1) along [2 -1 -1 0]", "shear on (1 0 -1 0) along [-1 2 -1 0]"], "about": "The ideal strength is the first peak of the true stress against the engineering strain, along a path that keeps the cell's periodicity and the symmetry that the load leaves. It is an upper bound for a crystal with no defects, and real ones usually fail far below it. Each functional followed its own path in VASP 6.6.1 (a patched build), but any value of HSE06's is an estimate from a single point. On the cases calculated so far, the main method missed its check against published measurements, most of them taken from abstracts or at second hand: a crystal's lowest limit in shear differed from the stress at an indenter's first pop-in by 38% (1.9 GPa) at the median of 22 crystals, and was the higher in 12, and the order was right in 83% of the pairs whose measurements differ by over 30%."}], "members": [{"member": "tension along [0 0 0 1]", "r2SCAN": 12.9, "PBEsol": 13.4, "RPBE": 8.55, "HSE06": 11.9}, {"member": "tension along [1 0 -1 0]", "r2SCAN": 12.2, "PBEsol": 12.5, "RPBE": 8.3, "HSE06": 11.4}, {"member": "tension along [2 -1 -1 0]", "r2SCAN": 11.7, "PBEsol": 11.5, "RPBE": 9.19, "HSE06": 11.8}, {"member": "shear on (0 0 0 1) along [1 -1 0 0]", "r2SCAN": 5.91, "PBEsol": 5.45, "RPBE": 5.5, "HSE06": 6.01}, {"member": "shear on (0 0 0 1) along [2 -1 -1 0]", "r2SCAN": 6.18, "PBEsol": 5.81, "RPBE": 5.72, "HSE06": 6.25}, {"member": "shear on (1 0 -1 0) along [-1 2 -1 0]", "r2SCAN": 6.43, "PBEsol": 6.1, "RPBE": 5.85, "HSE06": 6.5}], "agreement": {"margin": 0.2, "all methods": {"on_each_member's_sign": {"agree": 6, "disagree": 0}, "on_each_pair's_order": {"agree": 12, "disagree": 2, "too_close_to_tell": 1}}, "PBEsol against r2SCAN": {"on_each_member's_sign": {"agree": 6, "disagree": 0}, "on_each_pair's_order": {"agree": 15, "disagree": 0}, "mean_difference": -0.0933, "mean_absolute_difference_as_percent_of_the_mean_size": 3.9, "mean_absolute_difference_in_changes_between_members_as_percent_of_their_mean_size": 11.9}, "RPBE against r2SCAN": {"on_each_member's_sign": {"agree": 6, "disagree": 0}, "on_each_pair's_order": {"agree": 12, "disagree": 2, "too_close_to_tell": 1}, "mean_difference": -2.03, "mean_absolute_difference_as_percent_of_the_mean_size": 22.1, "mean_absolute_difference_in_changes_between_members_as_percent_of_their_mean_size": 54.8}, "HSE06 against r2SCAN": {"on_each_member's_sign": {"agree": 6, "disagree": 0}, "on_each_pair's_order": {"agree": 13, "disagree": 1, "too_close_to_tell": 1}, "mean_difference": -0.243, "mean_absolute_difference_as_percent_of_the_mean_size": 3.9, "mean_absolute_difference_in_changes_between_members_as_percent_of_their_mean_size": 14.1}}}, {"quantity": "the strain at the peak, in per cent", "methods_and_checks": [{"for": ["tension along [0 0 0 1]", "tension along [1 0 -1 0]", "tension along [2 -1 -1 0]"], "about": "The ideal strength is the first peak of the true stress against the engineering strain, along a path that keeps the cell's periodicity and the symmetry that the load leaves. It is an upper bound for a crystal with no defects, and real ones usually fail far below it. Each functional followed its own path in VASP 6.6.1 (a patched build), but any value of HSE06's is an estimate from a single point. On the cases calculated so far, the main method missed its check against published measurements, most of them taken from abstracts or at second hand: the limit in tension should be at least the strength of the best whiskers, nanowires and sheets, and was 2.4 times that at the median of 31 axes. But it was over 10% below in 5, mostly fcc metals along [1 1 0], whose measurements are themselves doubtful. Over all, the order was right in 84% of the pairs whose measurements differ by over 30%."}, {"for": ["shear on (0 0 0 1) along [1 -1 0 0]", "shear on (0 0 0 1) along [2 -1 -1 0]", "shear on (1 0 -1 0) along [-1 2 -1 0]"], "about": "The ideal strength is the first peak of the true stress against the engineering strain, along a path that keeps the cell's periodicity and the symmetry that the load leaves. It is an upper bound for a crystal with no defects, and real ones usually fail far below it. Each functional followed its own path in VASP 6.6.1 (a patched build), but any value of HSE06's is an estimate from a single point. On the cases calculated so far, the main method missed its check against published measurements, most of them taken from abstracts or at second hand: a crystal's lowest limit in shear differed from the stress at an indenter's first pop-in by 38% (1.9 GPa) at the median of 22 crystals, and was the higher in 12, and the order was right in 83% of the pairs whose measurements differ by over 30%."}], "members": [{"member": "tension along [0 0 0 1]", "r2SCAN": 13.3, "PBEsol": 14.1, "RPBE": 11.0}, {"member": "tension along [1 0 -1 0]", "r2SCAN": 15.4, "PBEsol": 16.9, "RPBE": 12.5}, {"member": "tension along [2 -1 -1 0]", "r2SCAN": 25.0, "PBEsol": 25.0, "RPBE": 22.5}, {"member": "shear on (0 0 0 1) along [1 -1 0 0]", "r2SCAN": 30.2, "PBEsol": 28.0, "RPBE": 29.9}, {"member": "shear on (0 0 0 1) along [2 -1 -1 0]", "r2SCAN": 31.5, "PBEsol": 31.5, "RPBE": 31.5}, {"member": "shear on (1 0 -1 0) along [-1 2 -1 0]", "r2SCAN": 31.5, "PBEsol": 31.5, "RPBE": 31.5}], "agreement": {"margin": 2.0, "all methods": {"on_each_member's_sign": {"agree": 6, "disagree": 0}, "on_each_pair's_order": {"agree": 11, "disagree": 0, "too_close_to_tell": 4}}, "PBEsol against r2SCAN": {"on_each_member's_sign": {"agree": 6, "disagree": 0}, "on_each_pair's_order": {"agree": 12, "disagree": 0, "too_close_to_tell": 3}, "mean_difference": 0.0167, "mean_absolute_difference_as_percent_of_the_mean_size": 3.1, "mean_absolute_difference_in_changes_between_members_as_percent_of_their_mean_size": 14.5}, "RPBE against r2SCAN": {"on_each_member's_sign": {"agree": 6, "disagree": 0}, "on_each_pair's_order": {"agree": 11, "disagree": 0, "too_close_to_tell": 4}, "mean_difference": -1.33, "mean_absolute_difference_as_percent_of_the_mean_size": 5.4, "mean_absolute_difference_in_changes_between_members_as_percent_of_their_mean_size": 16.6}}}]}